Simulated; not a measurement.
{"title": "Cl dissolved in Nb₂N, between its sites and at its vacancies", "series": ["Cl in conducting nitrides, at vacancies", "Cl in conducting nitrides, between the sites", "Light impurities in Nb₂N, at N vacancies", "Light impurities in Nb₂N, at Nb vacancies", "Light impurities in Nb₂N, between the sites"], "method": "Plane-wave PAW DFT in VASP 6.6.1, in a neutral periodic cell of the ideal crystal, of fixed size, with no spin–orbit coupling. The supercells have no spin, though PBEsol tested the guest's main structures for a moment. The learned potentials PET-OMat-S 1.0 and PET-MAD-S 1.6 proposed structures and shaped the optimiser's steps, and give none of the values. r²SCAN relaxed them with quicker settings: a coarse 2×2×2 k-mesh, a smearing of 0.2 eV, a cutoff of 400 eV, and softer PAW datasets, some with fewer semicore shells. Those also gave the guest's force constants, by central differences with the host held still. Its final energies are single points at 500 eV, with the recommended or harder datasets, on a 5×5×5 mesh in the coarse mesh's density (Harris's energy), extrapolated from a smearing of 0.1 eV to none. For those each structure was given any symmetry that it had within 0.1 Å, and stretched to those datasets' lattice, which was relaxed at 800 eV. r²SCAN+rVV10, PBEsol and RPBE gave single points at those structures on the coarse mesh, stretched to each one's own lattice (for r²SCAN+rVV10 only to first order, by the pressure), and take r²SCAN's correction for the mesh and its force constants. Each relaxed its own gases and elements.", "search": "Each potential relaxed the guest from starts all over the crystal and within 2.8 Å of each vacancy, and shook the lowest forms. Forms with a neighbour of another element in the vacancy, and the guest at that neighbour's site, were also sought. r²SCAN screened the unlike low ones by single points, and relaxed the likeliest. A lower form can be missed, and the guest meets no other defect or guest. Twenty random cases were searched again, harder and from another seed but with the same potentials. They gave no lower interstitial, and one trap that was 0.04 eV lower. ", "definitions": "A solution energy is that of putting one guest atom in the crystal, in the lowest form found, and is positive where that costs energy. It's static unless it has the zero-point energies, of the guest and the gas alone. At a vacancy the guest may take the empty site or lie beside it, and the removed atom joins its own pure element (N₂ gas; body-centred cubic Nb), so those energies are lower in a crystal that is poor in that element, and the sites are not for one equilibrium. A binding energy is that gained when an interstitial guest meets a vacancy that is already there. A solubility is the guests per host atom in equilibrium with 1 bar of each named gas, for an ideal gas and guests that don't meet. Above about −2 it only says how far the guest's activity must fall for the solution to be dilute, and any compound that the guest forms with the host would cap it. Values at a temperature count the guest's own harmonic vibrations and its equivalent places, but not the host's vibrations, expansion, melting or changes of phase, which can be worth a decade or two. A relaxation volume is the defect's swelling of the crystal at a fixed shape: the rise in the cell's pressure times its volume, over the bulk modulus for an even scaling of the perfect crystal. A free crystal's can differ much where the crystal is anisotropic or its atoms shift under pressure, and a small one even in sign. The strain energy is roughly what the even swelling would release, and hasn't been taken off.", "known_errors": "We found no sound measurement for this sort of guest and host, so these values are unchecked. In tests, a still finer mesh moved solution and binding energies by up to 0.07 eV (6%) in eight cases, harder datasets at 600 eV by up to 0.04 eV (1%) in six, and a self-consistent density moved five solution energies by up to 0.03 eV (1%). Seventeen metals' vacancies were within 3% of a second program's. The fine mesh's own correction can be 0.6 eV (20 to 60%), so the other methods, which borrow it, aren't wholly independent. The cell's size wasn't tested. Relaxation volumes come from the coarse mesh, and were up to 12% off for five interstitials, and probably about 20% for copper's vacancy, though one doubtful test gave 50%.", "doubts": ["Some of these results are doubtful; see the notes after them."], "host": {"name": "Nb₂N", "structure": "ε-Fe₂N type, a hexagonal metal with half its octahedral holes filled", "space_group": "P-31m (162)", "r²SCAN lattice constants, Å": [5.302, 5.302, 4.974], "r²SCAN bulk modulus, under a uniform stretch with no relaxation, GPa": 272, "supercell": "108 sites, about 12 Å or more from their images", "formation energy, eV per atom": {"r²SCAN": -1.06, "r²SCAN+rVV10": -1.11, "PBEsol": -1.08, "RPBE": -0.82}, "r²SCAN mean Bader charges, e": {"Nb": 0.87, "N": -1.75}}, "forms": {"as an interstitial": {"solution energy, eV": {"from Cl₂ gas": {"static": {"r²SCAN": 3.67, "r²SCAN+rVV10": 3.5, "PBEsol": 3.4, "RPBE": 4.17}, "with zero-point energies": {"r²SCAN": 3.72, "r²SCAN+rVV10": 3.54, "PBEsol": 3.45, "RPBE": 4.22}}, "from HCl, leaving H₂": {"static": {"r²SCAN": 4.65, "r²SCAN+rVV10": 4.46, "PBEsol": 4.34, "RPBE": 5.08}, "with zero-point energies": {"r²SCAN": 4.67, "r²SCAN+rVV10": 4.48, "PBEsol": 4.35, "RPBE": 5.1}}}, "agreement": "r²SCAN, r²SCAN+rVV10, PBEsol and RPBE put the static solution energy from Cl₂ gas from 3.40 to 4.17 eV, a spread of 21% of r²SCAN's value.", "log₁₀ of the solubility in this form": {"under Cl₂": {"100 °C": {"r²SCAN": -55.1, "r²SCAN+rVV10": -52.7, "PBEsol": -51.5, "RPBE": -61.8}, "400 °C": {"r²SCAN": -32.7, "r²SCAN+rVV10": -31.4, "PBEsol": -30.7, "RPBE": -36.4}, "800 °C": {"r²SCAN": -22.2, "r²SCAN+rVV10": -21.4, "PBEsol": -21.0, "RPBE": -24.6}}, "under HCl and H₂": {"100 °C": {"r²SCAN": -68.4, "r²SCAN+rVV10": -66.0, "PBEsol": -64.3, "RPBE": -74.2}, "400 °C": {"r²SCAN": -40.3, "r²SCAN+rVV10": -38.9, "PBEsol": -38.0, "RPBE": -43.5}, "800 °C": {"r²SCAN": -27.1, "r²SCAN+rVV10": -26.3, "PBEsol": -25.7, "RPBE": -29.2}}}, "r²SCAN's lowest form": {"form": "The guest is on a site of N, 0.23 Å from its centre. An atom of N (2.7 Å from the guest) lies off the sites, or shares one.", "guest's nearest atoms' distances, Å": {"Nb": [2.34, 2.34, 2.34, 2.41, 2.41, 2.41], "N": [2.71]}, "guest's Bader charge, e": -1.14, "guest's Bader volume, Å³": 14.3, "quanta of the guest's vibrations, meV": [43, 43, 45], "relaxation volume, Å³": 14.6, "strain energy of the fixed cell, eV": 0.12, "atoms around the guest (x y z from it, Å)": "Nb 2.01 -0.09 -1.21; Nb -0.92 1.78 -1.21; Nb -1.08 -1.69 -1.21; Nb 0.89 1.64 1.53; Nb -1.87 -0.04 1.53; Nb 0.97 -1.59 1.53; N 0.00 0.00 2.71; N 2.68 -1.57 0.22; N 0.02 3.11 0.22; N -2.70 -1.54 0.22"}, "other low forms": [{"static energy over that form, eV": {"r²SCAN": 0.07, "r²SCAN+rVV10": 0.06, "PBEsol": 0.04, "RPBE": 0.06}, "in r²SCAN": {"form": "The guest lies 2.07 Å from the nearest site, which is one of Nb. Site with no atom of its own within 0.7 Å: N (2.3 Å from the guest). An atom of N (4.7 Å from the guest) lies off the sites, or shares one.", "guest's nearest atoms' distances, Å": {"Nb": [2.32, 2.32, 2.32, 2.41, 2.41, 2.41], "N": [2.78]}, "guest's Bader charge, e": -1.15, "guest's Bader volume, Å³": 14.1, "quanta of the guest's vibrations, meV": [45, 45, 47], "relaxation volume, Å³": 13.9, "strain energy of the fixed cell, eV": 0.11, "atoms around the guest (x y z from it, Å)": "Nb 1.01 1.70 -1.22; Nb -1.97 0.02 -1.22; Nb 0.97 -1.72 -1.22; Nb -0.89 -1.63 1.53; Nb 1.86 0.04 1.53; Nb -0.97 1.59 1.53; N 0.00 0.00 2.78; N 2.68 1.53 0.17; N -0.01 -3.08 0.17; N -2.66 1.55 0.17"}}, {"static energy over that form, eV": {"r²SCAN": 0.01, "r²SCAN+rVV10": 0.02, "PBEsol": -0.06, "RPBE": -0.01}, "in r²SCAN": {"form": "The guest is on a site of N, 0.04 Å from its centre. An atom of N (3.1 Å from the guest) lies off the sites, or shares one.", "guest's nearest atoms' distances, Å": {"Nb": [2.34, 2.34, 2.35, 2.35, 2.37, 2.37]}, "guest's Bader charge, e": -1.25, "guest's Bader volume, Å³": 14.4, "quanta of the guest's vibrations, meV": [41, 44, 46], "relaxation volume, Å³": 15.3, "strain energy of the fixed cell, eV": 0.13, "atoms around the guest (x y z from it, Å)": "Nb 0.95 1.70 -1.30; Nb -1.00 -1.67 1.30; Nb -0.99 1.68 1.31; Nb -1.95 0.02 -1.31; Nb 1.93 0.01 1.37; Nb 0.95 -1.67 -1.37; N 2.65 -1.53 0.00; Nb 3.52 -0.01 -1.29"}}]}, "at the N vacancy": {"site": "N has 2 kinds of site, and its lowest vacancy found is on the Wyckoff site 2d with or without the guest.", "lone vacancy's formation energy, eV": {"r²SCAN": 3.68, "r²SCAN+rVV10": 3.85, "PBEsol": 3.82, "RPBE": 2.94}, "solution energy, with the making of the vacancy, eV": {"from Cl₂ gas": {"static": {"r²SCAN": 5.07, "r²SCAN+rVV10": 5.05, "PBEsol": 5.0, "RPBE": 4.94}, "with zero-point energies": {"r²SCAN": 5.12, "r²SCAN+rVV10": 5.1, "PBEsol": 5.05, "RPBE": 4.99}}, "from HCl, leaving H₂": {"static": {"r²SCAN": 6.04, "r²SCAN+rVV10": 6.02, "PBEsol": 5.94, "RPBE": 5.85}, "with zero-point energies": {"r²SCAN": 6.06, "r²SCAN+rVV10": 6.04, "PBEsol": 5.96, "RPBE": 5.87}}}, "binding energy, eV": {"static": {"r²SCAN": 2.29, "r²SCAN+rVV10": 2.3, "PBEsol": 2.21, "RPBE": 2.17}, "with zero-point energies": {"r²SCAN": 2.29, "r²SCAN+rVV10": 2.3, "PBEsol": 2.21, "RPBE": 2.17}}, "agreement": "r²SCAN, r²SCAN+rVV10, PBEsol and RPBE put the static binding energy from 2.17 to 2.30 eV, a spread of 6% of r²SCAN's value.", "log₁₀ of the vacancies per host atom that would trap half of the guests": {"100 °C": {"r²SCAN": -30.9, "r²SCAN+rVV10": -31.1, "PBEsol": -30.0, "RPBE": -29.3}, "400 °C": {"r²SCAN": -17.1, "r²SCAN+rVV10": -17.1, "PBEsol": -16.6, "RPBE": -16.2}, "800 °C": {"r²SCAN": -10.6, "r²SCAN+rVV10": -10.7, "PBEsol": -10.3, "RPBE": -10.1}}, "in r²SCAN": {"form": "The guest is on a site of N, 0.0 Å from its centre.", "guest's nearest atoms' distances, Å": {"Nb": [2.36, 2.36, 2.36, 2.36, 2.36, 2.36]}, "guest's Bader charge, e": -1.21, "guest's Bader volume, Å³": 14.5, "quanta of the guest's vibrations, meV": [45, 45, 45], "relaxation volume, Å³": 11.6, "strain energy of the fixed cell, eV": 0.08, "atoms around the guest (x y z from it, Å)": "Nb 1.02 1.65 1.36; Nb -1.02 1.65 -1.36; Nb 1.93 0.06 -1.36; Nb 0.92 -1.70 1.36; Nb -1.93 0.06 1.36; Nb -0.92 -1.70 -1.36; N -2.70 1.56 0.00; N 2.70 1.56 0.00; N 0.00 -3.11 0.00"}}, "at the Nb vacancy": {"lone vacancy's formation energy, eV": {"r²SCAN": 2.91, "r²SCAN+rVV10": 3.1, "PBEsol": 3.19, "RPBE": 2.65}, "solution energy, with the making of the vacancy, eV": {"from Cl₂ gas": {"static": {"r²SCAN": 2.8, "r²SCAN+rVV10": 2.71, "PBEsol": 3.0, "RPBE": 3.22}, "with zero-point energies": {"r²SCAN": 2.83, "r²SCAN+rVV10": 2.74, "PBEsol": 3.03, "RPBE": 3.24}}, "from HCl, leaving H₂": {"static": {"r²SCAN": 3.77, "r²SCAN+rVV10": 3.68, "PBEsol": 3.93, "RPBE": 4.13}, "with zero-point energies": {"r²SCAN": 3.77, "r²SCAN+rVV10": 3.67, "PBEsol": 3.93, "RPBE": 4.12}}}, "binding energy, eV": {"static": {"r²SCAN": 3.79, "r²SCAN+rVV10": 3.88, "PBEsol": 3.59, "RPBE": 3.61}, "with zero-point energies": {"r²SCAN": 3.81, "r²SCAN+rVV10": 3.9, "PBEsol": 3.61, "RPBE": 3.63}}, "agreement": "r²SCAN, r²SCAN+rVV10, PBEsol and RPBE put the static binding energy from 3.59 to 3.88 eV, a spread of 8% of r²SCAN's value.", "log₁₀ of the vacancies per host atom that would trap half of the guests": {"100 °C": {"r²SCAN": -51.8, "r²SCAN+rVV10": -53.1, "PBEsol": -49.2, "RPBE": -49.3}, "400 °C": {"r²SCAN": -28.9, "r²SCAN+rVV10": -29.6, "PBEsol": -27.5, "RPBE": -27.5}, "800 °C": {"r²SCAN": -18.3, "r²SCAN+rVV10": -18.7, "PBEsol": -17.4, "RPBE": -17.4}}, "in r²SCAN": {"form": "The guest lies 1.01 Å from the nearest site, which is one of Nb. Site with no atom of its own within 0.7 Å: Nb (1.0 Å from the guest).", "guest's nearest atoms' distances, Å": {"Nb": [2.43, 2.68, 2.68, 2.71, 2.71], "N": [2.58, 2.73, 2.73, 3.01]}, "guest's Bader charge, e": -0.77, "guest's Bader volume, Å³": 16.8, "quanta of the guest's vibrations, meV": [19, 31, 39], "relaxation volume, Å³": 3.7, "strain energy of the fixed cell, eV": 0.01, "atoms around the guest (x y z from it, Å)": "Nb 0.76 -1.32 1.90; N -1.26 2.19 0.49; Nb -2.07 0.53 1.62; Nb 0.58 2.06 1.62; Nb 2.38 -0.99 -0.85; Nb -0.33 -2.55 -0.85; N -1.24 -1.11 -2.16; N 1.58 0.52 -2.16; N 1.50 -2.59 0.36; Nb 2.41 2.03 -0.86; Nb -2.97 -1.07 -0.86; N -1.18 -1.04 2.90; N 1.49 0.51 2.90"}}}, "notes_on_the_results": {"doubts": ["This crystal has empty places, and in the lowest interstitial at least one of its atoms has left its own site, which may take a high barrier. The values assume that such an atom stays near, though it may go off altogether and leave the guest with a vacancy. By the quicker settings, the guest in the undisturbed crystal lies about 0.3 eV higher, and would have a higher solution energy, a stronger binding to vacancies and perhaps a lower barrier, by up to that much."]}, "run_times": ["a perfect crystal, relaxed in r²SCAN in VASP, 3 runs (1 to 9 atoms): 56 to 1,319 s each on 32 vCPUs (AMD EPYC, Intel Xeon).", "a perfect crystal, relaxed in PBEsol in VASP, 2 runs (1 to 9 atoms): 43 to 867 s each on 32 vCPUs (AMD EPYC).", "a perfect crystal, relaxed in RPBE in VASP, 2 runs (1 to 9 atoms): 41 to 990 s each on 32 vCPUs (AMD EPYC).", "a perfect crystal, relaxed in r²SCAN+rVV10 in VASP, 2 runs (1 to 9 atoms): 102 to 2,214 s each on 32 vCPUs (AMD EPYC, Intel Xeon).", "a reference gas, relaxed in r²SCAN in VASP, with its vibrations, 4 runs (2 atoms): 197 to 351 s each on 16 vCPUs (AMD EPYC).", "a reference gas, relaxed in PBEsol in VASP, with its vibrations, 4 runs (2 atoms): 118 to 195 s each on 16 vCPUs (AMD EPYC).", "a reference gas, relaxed in RPBE in VASP, with its vibrations, 4 runs (2 atoms): 90 to 185 s each on 16 vCPUs (AMD EPYC).", "a reference gas, relaxed in r²SCAN+rVV10 in VASP, with its vibrations, 4 runs (2 atoms): 550 to 1,448 s each on 16 vCPUs (AMD EPYC).", "single points in r²SCAN and r²SCAN+rVV10 in VASP, with Bader charges by critic2, and r²SCAN's levels on the fine mesh, 11 runs (107 to 109 atoms): 3,808 to 13,282 s each on 32 vCPUs (AMD EPYC, Intel Xeon).", "a PBEsol single point in VASP, on the coarse mesh, 11 runs (107 to 109 atoms): 639 to 1,219 s each on 16 vCPUs (AMD EPYC, Intel Xeon).", "a RPBE single point in VASP, on the coarse mesh, 11 runs (107 to 109 atoms): 802 to 1,315 s each on 16 vCPUs (AMD EPYC, Intel Xeon).", "a search for forms and paths with the learned potential PET-OMat-S 1.0, which only proposes structures (109 atoms): 1,073 s on 8 vCPUs (AMD EPYC).", "a search for forms and paths with the learned potential PET-MAD-S 1.6, which only proposes structures (109 atoms): 1,147 s on 8 vCPUs (AMD EPYC).", "the choice of the next runs, with any further paths from the learned potential PET-OMat-S 1.0, 8 runs: 2 to 34 s each on 4 vCPUs (AMD EPYC, Intel Xeon).", "a r²SCAN single point in VASP, to screen a proposed structure, 74 runs (107 to 109 atoms): 594 to 2,158 s each on 16 vCPUs (AMD EPYC, Intel Xeon).", "a r²SCAN relaxation in VASP, with the guest's force constants, 6 runs (108 to 109 atoms): 2,066 to 3,555 s each on 32 vCPUs (AMD EPYC).", "a r²SCAN search for a saddle in VASP, with the guest's force constants and a descent to its ends, 5 runs (109 atoms): 3,100 to 14,599 s each on 32 vCPUs (AMD EPYC, Intel Xeon).", "PBEsol single points in VASP, with and without spin, 4 runs (108 to 109 atoms): 1,558 to 2,579 s each on 16 vCPUs (AMD EPYC).", "a search for single sites' forms with the learned potential PET-MAD-S 1.6, which only proposes structures, 2 runs (107 atoms): 662 to 933 s each on 4 vCPUs (AMD EPYC).", "a search for single sites' forms with the learned potential PET-OMat-S 1.0, which only proposes structures, 2 runs (107 atoms): 535 to 771 s each on 4 vCPUs (AMD EPYC).", "a r²SCAN relaxation in VASP, 2 runs (107 atoms): 1,210 to 2,294 s each on 32 vCPUs (AMD EPYC, Intel Xeon).", "a search for the guest's forms at a vacancy with the learned potential PET-OMat-S 1.0, which only proposes structures, 4 runs (108 atoms): 136 to 367 s each on 8 vCPUs (AMD EPYC).", "a search for the guest's forms at a vacancy with the learned potential PET-MAD-S 1.6, which only proposes structures, 2 runs (108 atoms): 145 to 213 s each on 8 vCPUs (Intel Xeon)."]}